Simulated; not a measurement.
{"series": "Adsorption of iPrOH on hydroxylated (0001) faces of semiconductors", "what_changes": "the compound", "about": "These values are gathered from the members' own records, and the series may have further members that aren't given here. A pair of members is compared in the methods that have both. The methods disagree on it if two put it in opposite orders, each by more than any stated margin, and it's otherwise too close to tell if one is within that margin. Signs are counted likewise. A percentage is null where the mean size is within the margin. Agreement between methods doesn't show that they're right.", "quantities": [{"quantity": "adsorption energy, in eV", "methods_and_checks": ["Plane-wave PAW DFT, with one adsorbate in a periodic slab's cell. A learned potential proposed the poses, r²SCAN+rVV10 relaxed the best, and the other functionals took its lowest structure, which they relaxed again on metals and left as it was elsewhere, so another form may be lower in them. Each value is for the lowest structure found in which the adsorbate stays whole, counted from the clean slab and the free adsorbate, and is negative for binding. A member that reacted in every start, or in effect in its lowest structure, is missing. Reactions weren't searched for and no barrier was calculated, so a member with no remark on a lower product may be only metastable too. Members can also differ in their cell, as each one's coverage shows, and unlike surfaces in their slab's thickness and in how fully they're ended."], "members": [{"member": "4H-SiC(0001), with one OH on each top Si atom", "note": "1.0 per nm²; hydrogen-bonded; its class is unchecked against measurements", "r²SCAN+rVV10": -0.6, "rev-vdW-DF2": -0.56, "RPBE-D3": -0.47, "HSE06-D3": -0.57, "ωB97M-V": -0.58}, {"member": "GaN(0001), with OH on three in four of the top Ga atoms and H₂O on the rest", "note": "1.0 per nm²; hydrogen-bonded; counted from a metastable form of the clean slab; its class is unchecked against measurements", "r²SCAN+rVV10": -0.91, "rev-vdW-DF2": -0.85, "RPBE-D3": -0.71, "HSE06-D3": -0.89, "ωB97M-V": -0.82}, {"member": "hydroxylated wurtzite ZnO(0001), with 5.6 bridging OH per nm²", "note": "0.9 per nm²; O bonded to the surface's Zn at 2.02 Å, hydrogen-bonded, with 4 Zn–O bonds of the slab opened; the search also met a lower product of a reaction, at -1.48 eV in r²SCAN+rVV10; its class is unchecked against measurements", "r²SCAN+rVV10": -1.32, "rev-vdW-DF2": -1.11, "RPBE-D3": -1.18, "HSE06-D3": -1.32, "ωB97M-V": -1.2}], "agreement": {"margin": 0.05, "all methods": {"on_each_member's_sign": {"agree": 3, "disagree": 0}, "on_each_pair's_order": {"agree": 3, "disagree": 0}}, "rev-vdW-DF2 against r²SCAN+rVV10": {"on_each_member's_sign": {"agree": 3, "disagree": 0}, "on_each_pair's_order": {"agree": 3, "disagree": 0}, "mean_difference": 0.103, "mean_absolute_difference_as_percent_of_the_mean_size": 11.0, "mean_absolute_difference_in_changes_between_members_as_percent_of_their_mean_size": 23.6}, "RPBE-D3 against r²SCAN+rVV10": {"on_each_member's_sign": {"agree": 3, "disagree": 0}, "on_each_pair's_order": {"agree": 3, "disagree": 0}, "mean_difference": 0.157, "mean_absolute_difference_as_percent_of_the_mean_size": 16.6, "mean_absolute_difference_in_changes_between_members_as_percent_of_their_mean_size": 9.7}, "HSE06-D3 against r²SCAN+rVV10": {"on_each_member's_sign": {"agree": 3, "disagree": 0}, "on_each_pair's_order": {"agree": 3, "disagree": 0}, "mean_difference": 0.0167, "mean_absolute_difference_as_percent_of_the_mean_size": 1.8, "mean_absolute_difference_in_changes_between_members_as_percent_of_their_mean_size": 4.2}, "ωB97M-V against r²SCAN+rVV10": {"on_each_member's_sign": {"agree": 3, "disagree": 0}, "on_each_pair's_order": {"agree": 3, "disagree": 0}, "mean_difference": 0.0767, "mean_absolute_difference_as_percent_of_the_mean_size": 8.1, "mean_absolute_difference_in_changes_between_members_as_percent_of_their_mean_size": 13.9}}}]}